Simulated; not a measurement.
{"material": "R-3 CaPtF₆(01-12) on Fm-3m Mg₂Ge(110)", "family": "junctions of semiconductors and insulators", "design": {"substrate": "Mg2Ge", "film": "CaPtF6", "fit": 1}, "method": "One abrupt interface between two stoichiometric slabs in vacuum, at 0 K, with the film strained to the substrate. Indices are on the axes of each space group's standard setting. Each crystal was relaxed beforehand in r²SCAN+rVV10 in VASP. The learned potential PET-MAD ranked its faces and endings, and with D3 chose the arrangement, and but for magnetic metals and some other magnets set the film's thinning and inner displacements and each slab's far face, which DFT holds as they are. r²SCAN+rVV10 in our DFT code (PAW, 480 eV, dipole correction) relaxed up to 6 Å on each side of the interface, and the same atoms of each slab alone, for up to three pairs of endings. The values are those of the pair with the highest work of separation less the cost of its two cuts, which is the potential's less what the bare slabs gain in DFT. Band edges are those of the unstrained bulk crystals in HSE06, plus any spin–orbit shift from r²SCAN in VASP, lined up by the atoms' potentials in each slab's middle, and followed to the interface along any field there.", "check_against_measurements": {"summary": "The valence offsets were compared with published measurements on 103 pairs, whatever face was measured, and the conduction offsets on 40, many of them derived from measured gaps. They were 0.91 and 0.93 eV off (root mean square). Half of the valence offsets were within 0.38 eV, but 19 missed by over 1 eV, and the worst by 3.9 eV. Sorted afterwards, those with a face that is said to be made neutral by a partly filled plane, or with a warning of a field, did no better than predicting no change, and those with a gap of over 6 eV were about 1.2 eV off. The work and the dipole are unchecked. About a fifth of the library was added after this comparison: most of its magnets, ordered alloys and semimetals, every crystal of over 24 atoms, and those with Pr, Nd or a noble gas.", "properties": {"valence offset": {"bar": "missed, with a mean error in a change of 0.92 eV, against a bar of 0.35 and 1.76 for predicting no change", "least_change_taken_as_resolved": "0.95 eV"}, "conduction offset": {"bar": "missed, with a mean error in a change of 0.70 eV, against a bar of 0.35 and 1.42 for predicting no change", "least_change_taken_as_resolved": "0.95 eV"}}}, "known_limit": "Our DFT code often warns that a k-mesh, which is shifted off Γ, lacks the crystal's symmetry. For 107 bulk crystals with that warning, the HSE06 gaps were within 0.1 eV of VASP's. Its effect on the slabs is untested.", "warnings": ["Nothing tests how far the two crystals would react in time, or whether this interface could be grown. Other faces, endings or oxygen contents can give very different values."], "caution": "Some of these results are doubtful; see the notes after them.", "substrate": {"formula": "Mg2Ge", "space_group": "Fm-3m", "lattice_lengths_A": [6.343, 6.343, 6.343], "face": "(110)", "cells_in_the_ending": 1, "outer_planes_before_relaxing": "Mg₂Ge, Mg₂Ge at 2.2 Å", "on_the_relaxed_bare_face": "each element's outermost atom lies at a depth of 0.0 Å for Ge and 0.1 Å for Mg", "hse06_gap_eV": 0.42, "r2scan_rvv10_gap_without_spin_orbit_coupling_eV": 0.39, "spin_orbit_coupling_included": true, "bare_ionisation_energy_eV": 4.13, "bare_electron_affinity_eV": 3.71}, "film": {"formula": "CaPtF6", "space_group": "R-3", "lattice_lengths_A": [5.068, 5.068, 14.946], "face": "(01-12)", "cells_in_the_ending": 1, "outer_planes_before_relaxing": "F, F₂ at 1.1 Å, CaPt at 1.7 Å, F₂ at 2.4 Å", "on_the_relaxed_bare_face": "each element's outermost atom lies at a depth of 0.0 Å for F, 1.7 Å for Pt and 1.8 Å for Ca", "note": "The lattice lengths are the unstrained crystal's, and the bare levels the strained film's.", "hse06_gap_eV": 4.65, "r2scan_rvv10_gap_without_spin_orbit_coupling_eV": 3.16, "spin_orbit_coupling_included": true, "bare_ionisation_energy_eV": 9.43, "bare_electron_affinity_eV": 4.79}, "fit": "4 cells of CaPtF₆(01-12) on 4 of Mg₂Ge(110), with [20-2-1] along [1-1-2], in 113.8 Å² and 280 atoms; the film is strained by +1.7% and −4.5% in the plane and +0.9% along its normal", "values": {"valence_offset_eV": -3.54, "conduction_offset_eV": 0.68, "work_of_separation_J_per_m2": 4.04, "shortest_distance_across_A": 1.86, "interface_dipole_eV": 1.76, "alignment": "straddling (type I), with the lower conduction edge in Mg₂Ge and the higher valence edge in Mg₂Ge"}, "standard_errors": {}, "definitions": {"valence_offset_eV": "The film's valence edge less the substrate's.", "conduction_offset_eV": "The film's conduction edge less the substrate's.", "work_of_separation_J_per_m2": "The energy to part the interface into two relaxed slabs, with the film still strained.", "shortest_distance_across_A": "The shortest distance between an atom of the substrate and one of the film.", "interface_dipole_eV": "How far joining raises the film's levels against the substrate's, from where a common vacuum level puts them."}, "search": ["the learned potential PET-MAD, with D3's dispersion, relaxed 32 placings, and has a work of separation of 2.51 J/m² for this one", "Mg₂Ge ends, before relaxing and in one cell of its face, in Mg₂Ge, Mg₂Ge at 2.2 Å", "CaPtF₆ ends, before relaxing and in one cell of its face, in F, F₂ at 1.1 Å, CaPt at 1.7 Å, F₂ at 2.4 Å"], "other_endings": [], "bonding": "shortest distance across 1.86 Å (F–Mg, the film's atom first); contacts within 1.17 times their covalent radii and 0.7 Å of both atoms' shortest: F–Mg 22.9 per nm² at 1.86–2.13 Å, Pt–Mg 0.9 per nm² at 2.47 Å", "structure": {"cell_A": [[4.485, 6.342, 0.0], [-13.454, 6.342, 0.0], [0.0, 0.0, 56.0]], "symbols": "Mg Mg Ge Mg Mg Ge Mg Mg Ge Mg Mg Ge Mg Mg Ge Mg Mg Ge Mg Mg Ge Mg Mg Ge Mg Mg Ge Mg Mg Ge Mg Mg Ge Mg Mg Ge Mg Mg Ge Mg Mg Ge Mg Mg Ge Mg Mg Ge Mg Mg Ge Mg Mg Ge Mg Mg Ge Mg Mg Ge Mg Mg Ge Mg Mg Ge Mg Mg Ge Mg Mg Ge Mg Mg Ge Mg Mg Ge Mg Mg Ge Mg Mg Ge Mg Mg Ge Mg Mg Ge Mg Mg Ge Mg Mg Ge Mg Mg Ge Mg Mg Ge Mg Mg Ge Mg Mg Ge Mg Mg Ge Mg Mg Ge Mg Mg Ge Mg Mg Ge F F F Ca Pt F F F F F F Ca Pt F F F F F F Ca Pt F F F F F F Ca Pt F F F F F F Ca Pt F F F F F F Ca Pt F F F F F F Ca Pt F F F F F F Ca Pt F F F F F F Ca Pt F F F F F F Ca Pt F F F F F F Ca Pt F F F F F F Ca Pt F F F F F F Ca Pt F F F F F F Ca Pt F F F F F F Ca Pt F F F F F F Ca Pt F F F F F F Ca Pt F F F F F F Ca Pt F F F F F F Ca Pt F F F F F F Ca Pt F F F", "substrate_atoms": 120, "positions_from_the_learned_potential_A": [[-8.97, 10.97, 7.47], [-8.97, 8.06, 7.47], [-6.73, 9.51, 7.38], [-6.73, 7.95, 9.62], [-6.73, 11.07, 9.62], [-8.97, 6.34, 9.59], [-8.97, 11.1, 11.89], [-8.97, 7.93, 11.89], [-6.73, 9.51, 11.89], [-6.73, 7.93, 14.13], [-6.73, 11.1, 14.13], [-8.97, 6.34, 14.13], [-8.97, 11.1, 16.38], [-8.97, 7.93, 16.38], [-6.73, 9.51, 16.38], [-6.73, 7.93, 18.62], [-6.73, 11.1, 18.62], [-8.97, 6.34, 18.62], [-8.97, 11.1, 20.86], [-8.97, 7.93, 20.86], [-6.73, 9.51, 20.86], [-6.68, 7.67, 22.82], [-6.72, 11.05, 23.4], [-8.93, 6.32, 23.13], [-9.26, 11.23, 25.56], [-8.59, 8.19, 25.32], [-6.67, 10.35, 26.23], [-6.35, 8.57, 28.34], [-10.08, 5.58, 28.64], [-7.96, 6.68, 27.49], [-8.97, 4.63, 7.47], [-4.48, 8.06, 7.47], [-6.73, 3.17, 7.38], [-2.24, 7.95, 9.62], [-6.73, 4.73, 9.62], [-4.48, 6.34, 9.59], [-8.97, 4.76, 11.89], [-4.48, 7.93, 11.89], [-2.24, 9.51, 11.89], [-2.24, 7.93, 14.13], [-6.73, 4.76, 14.13], [-4.48, 6.34, 14.13], [-8.97, 4.76, 16.38], [-4.48, 7.93, 16.38], [-2.24, 9.51, 16.38], [-2.24, 7.93, 18.62], [-6.73, 4.76, 18.62], [-4.48, 6.34, 18.62], [-8.97, 4.76, 20.86], [-4.48, 7.93, 20.86], [-2.24, 9.51, 20.86], [-2.19, 7.85, 23.18], [-6.69, 4.63, 23.19], [-4.48, 6.33, 23.15], [-8.59, 4.97, 25.61], [-4.49, 8.02, 25.41], [-2.19, 9.43, 25.35], [-2.25, 8.42, 27.93], [-6.01, 5.08, 29.66], [-4.74, 6.54, 27.56], [0.0, 4.63, 7.47], [0.0, 1.71, 7.47], [-11.21, 9.51, 7.38], [-11.21, 7.95, 9.62], [2.24, 4.73, 9.62], [0.0, 0.0, 9.59], [-0.0, 4.76, 11.89], [-0.0, 1.59, 11.89], [2.24, 3.17, 11.89], [-11.21, 7.93, 14.13], [2.24, 4.76, 14.13], [0.0, 0.0, 14.13], [-0.0, 4.76, 16.38], [-0.0, 1.59, 16.38], [2.24, 3.17, 16.38], [-11.21, 7.93, 18.62], [2.24, 4.76, 18.62], [-0.0, 0.0, 18.62], [-0.0, 4.76, 20.86], [-0.0, 1.59, 20.86], [2.24, 3.17, 20.86], [-11.19, 7.86, 23.09], [2.24, 4.72, 23.11], [-8.95, 12.62, 23.12], [-0.06, 4.68, 25.73], [0.07, 1.58, 25.47], [-11.12, 9.42, 25.18], [-10.72, 8.19, 27.54], [2.12, 4.95, 29.25], [-12.47, 6.01, 27.55], [-4.48, 4.63, 7.47], [0.0, 8.06, 7.47], [-2.24, 3.17, 7.38], [-2.24, 1.61, 9.62], [-2.24, 4.73, 9.62], [0.0, 6.34, 9.59], [-4.48, 4.76, 11.89], [-0.0, 7.93, 11.89], [-2.24, 3.17, 11.89], [-2.24, 1.59, 14.13], [-2.24, 4.76, 14.13], [-0.0, 6.34, 14.13], [-4.48, 4.76, 16.38], [-0.0, 7.93, 16.38], [-2.24, 3.17, 16.38], [-2.24, 1.59, 18.62], [-2.24, 4.76, 18.62], [-0.0, 6.34, 18.62], [-4.48, 4.76, 20.86], [-0.0, 7.93, 20.86], [-2.24, 3.17, 20.86], [-2.24, 1.54, 23.16], [-2.2, 4.66, 23.22], [0.01, 6.29, 23.12], [-4.4, 4.68, 25.66], [0.07, 7.82, 25.58], [-2.2, 3.05, 25.33], [-3.69, 1.94, 29.06], [-2.41, 5.29, 29.1], [-0.42, 6.35, 27.74], [-5.65, 5.76, 48.62], [-4.37, 3.63, 47.61], [-1.57, 5.4, 47.46], [-2.33, 3.36, 46.8], [-0.05, 6.49, 46.92], [-4.13, 5.99, 46.39], [-1.33, 7.77, 46.23], [-0.08, 5.63, 45.15], [-2.77, 3.94, 44.74], [-2.7, 6.52, 43.76], [-5.47, 6.7, 43.61], [-0.61, 6.21, 43.03], [-2.85, 3.03, 43.03], [-1.37, 4.16, 42.43], [-4.11, 4.3, 42.3], [-4.1, 6.92, 41.29], [-1.12, 6.89, 40.94], [0.01, 4.76, 39.93], [-2.73, 4.9, 39.8], [-3.5, 2.85, 39.21], [-1.25, 6.02, 39.21], [-5.38, 5.56, 38.61], [-2.52, 7.29, 38.48], [-1.38, 5.15, 37.47], [-4.01, 3.54, 37.12], [-4.0, 6.16, 36.11], [-1.13, 7.89, 35.98], [-1.93, 5.9, 35.47], [-4.17, 2.69, 35.39], [-2.7, 3.88, 34.85], [0.16, 5.4, 34.64], [-5.54, 6.52, 33.62], [-1.86, 6.23, 33.16], [-2.45, 4.12, 31.54], [-5.42, 4.07, 31.73], [-1.67, 8.21, 32.28], [-3.96, 5.3, 31.32], [-2.43, 6.46, 30.69], [-5.55, 6.44, 30.97], [-2.71, 3.49, 28.61], [1.07, 2.59, 48.62], [-11.1, 6.81, 47.61], [-8.3, 8.57, 47.46], [-9.05, 6.53, 46.8], [-6.78, 9.66, 46.92], [-10.86, 9.16, 46.39], [-8.06, 10.94, 46.23], [-6.81, 8.8, 45.15], [-9.49, 7.11, 44.74], [-9.43, 9.69, 43.76], [1.26, 3.53, 43.61], [-7.34, 9.38, 43.03], [-9.58, 6.21, 43.03], [-8.1, 7.33, 42.43], [-10.84, 7.47, 42.3], [2.63, 3.75, 41.29], [-7.85, 10.06, 40.94], [-6.72, 7.93, 39.93], [-9.46, 8.07, 39.8], [-10.23, 6.03, 39.21], [-7.98, 9.19, 39.21], [1.34, 2.39, 38.61], [-9.25, 10.46, 38.48], [-8.11, 8.32, 37.47], [-10.74, 6.71, 37.12], [-10.73, 9.33, 36.11], [-7.86, 11.06, 35.98], [-8.65, 9.08, 35.45], [-10.87, 5.88, 35.39], [-9.4, 7.05, 34.65], [-6.66, 8.59, 34.59], [1.3, 3.31, 33.73], [-8.31, 9.27, 33.17], [-9.11, 7.51, 30.98], [-11.74, 7.43, 31.43], [-7.9, 11.63, 32.02], [-10.52, 8.9, 30.97], [-9.3, 10.47, 30.36], [1.45, 3.89, 30.94], [2.15, 3.41, 28.35], [-6.78, 10.52, 48.62], [-5.49, 8.39, 47.61], [-7.18, 3.82, 47.46], [-3.45, 8.11, 46.8], [-5.66, 4.91, 46.92], [-5.25, 10.75, 46.39], [-6.94, 6.18, 46.23], [-5.69, 4.04, 45.15], [-3.89, 8.7, 44.74], [-8.31, 4.94, 43.76], [-6.59, 11.46, 43.61], [-6.22, 4.62, 43.03], [-3.97, 7.79, 43.03], [-2.5, 8.91, 42.43], [-5.24, 9.06, 42.3], [-9.7, 5.34, 41.29], [-6.73, 5.31, 40.94], [-5.6, 3.17, 39.93], [-3.85, 9.66, 39.8], [-4.62, 7.61, 39.21], [-6.86, 4.44, 39.21], [-6.51, 10.32, 38.61], [-8.12, 5.7, 38.48], [-6.99, 3.57, 37.47], [-5.13, 8.29, 37.12], [-9.61, 4.57, 36.11], [-6.74, 6.3, 35.98], [-7.52, 4.24, 35.45], [-5.29, 7.37, 35.36], [-3.84, 8.5, 34.65], [-5.47, 3.9, 34.57], [-6.4, 11.26, 33.67], [-7.98, 4.86, 33.4], [-3.29, 8.78, 30.53], [-6.22, 8.87, 30.27], [-7.83, 6.94, 32.76], [-4.72, 10.1, 30.46], [-7.79, 5.16, 30.67], [-10.69, 5.11, 30.44], [-5.7, 3.33, 28.96], [-0.05, 7.35, 48.62], [1.24, 5.22, 47.61], [-0.45, 0.64, 47.46], [3.28, 4.94, 46.8], [1.07, 1.74, 46.92], [1.47, 7.58, 46.39], [-0.21, 3.01, 46.23], [-12.42, 7.22, 45.15], [2.84, 5.52, 44.74], [-1.58, 1.77, 43.76], [0.14, 8.29, 43.61], [0.51, 1.45, 43.03], [2.76, 4.62, 43.03], [-9.22, 12.09, 42.43], [1.49, 5.89, 42.3], [-2.98, 2.17, 41.29], [-0.0, 2.14, 40.94], [-12.32, 6.34, 39.93], [2.88, 6.49, 39.8], [2.11, 4.44, 39.21], [-0.13, 1.27, 39.21], [0.22, 7.15, 38.61], [-1.4, 2.53, 38.48], [-0.26, 0.4, 37.47], [1.59, 5.12, 37.12], [-2.88, 1.4, 36.11], [-0.01, 3.13, 35.98], [-0.79, 1.07, 35.47], [1.48, 4.23, 35.44], [3.0, 5.31, 34.75], [-12.17, 7.1, 34.61], [0.03, 8.15, 33.68], [-1.8, 1.84, 33.5], [3.57, 6.21, 32.34], [0.72, 6.19, 31.97], [-0.38, 4.26, 32.54], [-2.23, 1.09, 31.7], [-0.8, 2.31, 31.14], [-3.82, 2.14, 30.98], [2.05, 6.78, 29.71]], "relaxed_positions_A": [[-8.97, 10.97, 7.47], [-8.97, 8.06, 7.47], [-6.73, 9.51, 7.38], [-6.73, 7.95, 9.62], [-6.73, 11.07, 9.62], [-8.97, 6.34, 9.59], [-8.97, 11.1, 11.89], [-8.97, 7.93, 11.89], [-6.73, 9.51, 11.89], [-6.73, 7.93, 14.13], [-6.73, 11.1, 14.13], [-8.97, 6.34, 14.13], [-8.97, 11.1, 16.38], [-8.97, 7.93, 16.38], [-6.73, 9.51, 16.38], [-6.73, 7.93, 18.62], [-6.73, 11.1, 18.62], [-8.97, 6.34, 18.62], [-8.97, 11.1, 20.86], [-8.97, 7.93, 20.86], [-6.73, 9.51, 20.86], [-6.71, 7.91, 23.04], [-6.78, 11.16, 23.06], [-8.97, 6.29, 23.03], [-9.11, 11.05, 25.56], [-8.93, 7.88, 25.13], [-6.88, 8.55, 27.42], [-6.08, 7.74, 29.92], [-9.53, 6.25, 29.93], [-8.4, 6.39, 27.39], [-8.97, 4.63, 7.47], [-4.48, 8.06, 7.47], [-6.73, 3.17, 7.38], [-2.24, 7.95, 9.62], [-6.73, 4.73, 9.62], [-4.48, 6.34, 9.59], [-8.97, 4.76, 11.89], [-4.48, 7.93, 11.89], [-2.24, 9.51, 11.89], [-2.24, 7.93, 14.13], [-6.73, 4.76, 14.13], [-4.48, 6.34, 14.13], [-8.97, 4.76, 16.38], [-4.48, 7.93, 16.38], [-2.24, 9.51, 16.38], [-2.24, 7.93, 18.62], [-6.73, 4.76, 18.62], [-4.48, 6.34, 18.62], [-8.97, 4.76, 20.86], [-4.48, 7.93, 20.86], [-2.24, 9.51, 20.86], [-2.26, 7.85, 23.15], [-6.71, 4.72, 23.13], [-4.51, 6.32, 23.11], [-9.07, 4.77, 25.35], [-4.66, 7.89, 25.45], [-2.34, 9.47, 25.55], [-2.84, 10.23, 28.28], [-6.48, 4.74, 31.27], [-5.74, 6.32, 27.43], [0.0, 4.63, 7.47], [0.0, 1.71, 7.47], [-11.21, 9.51, 7.38], [-11.21, 7.95, 9.62], [2.24, 4.73, 9.62], [0.0, 0.0, 9.59], [0.0, 4.76, 11.89], [0.0, 1.59, 11.89], [2.24, 3.17, 11.89], [-11.21, 7.93, 14.13], [2.24, 4.76, 14.13], [0.0, 0.0, 14.13], [0.0, 4.76, 16.38], [0.0, 1.59, 16.38], [2.24, 3.17, 16.38], [-11.21, 7.93, 18.62], [2.24, 4.76, 18.62], [0.0, 0.0, 18.62], [0.0, 4.76, 20.86], [0.0, 1.59, 20.86], [2.24, 3.17, 20.86], [-11.25, 7.92, 23.11], [2.21, 4.72, 23.18], [-9.02, 12.67, 23.2], [-0.14, 4.9, 25.54], [-0.07, 1.78, 25.27], [-11.28, 9.43, 25.38], [-9.88, 8.93, 27.69], [2.67, 5.33, 28.95], [-11.3, 3.28, 25.18], [-4.48, 4.63, 7.47], [0.0, 8.06, 7.47], [-2.24, 3.17, 7.38], [-2.24, 1.61, 9.62], [-2.24, 4.73, 9.62], [0.0, 6.34, 9.59], [-4.48, 4.76, 11.89], [0.0, 7.93, 11.89], [-2.24, 3.17, 11.89], [-2.24, 1.59, 14.13], [-2.24, 4.76, 14.13], [0.0, 6.34, 14.13], [-4.48, 4.76, 16.38], [0.0, 7.93, 16.38], [-2.24, 3.17, 16.38], [-2.24, 1.59, 18.62], [-2.24, 4.76, 18.62], [0.0, 6.34, 18.62], [-4.48, 4.76, 20.86], [0.0, 7.93, 20.86], [-2.24, 3.17, 20.86], [-2.26, 1.61, 23.1], [-2.24, 4.72, 23.15], [0.01, 6.34, 23.11], [-4.46, 4.82, 25.47], [0.15, 8.0, 25.33], [-2.25, 3.22, 25.41], [-2.12, 2.38, 28.51], [-3.21, 5.94, 28.61], [-1.99, 7.26, 26.64], [-5.63, 6.12, 48.34], [-4.34, 4.0, 47.34], [-1.55, 5.76, 47.18], [-2.3, 3.72, 46.52], [-0.03, 6.85, 46.64], [-4.11, 6.35, 46.12], [-1.31, 8.13, 45.95], [-0.06, 5.99, 44.87], [-2.74, 4.3, 44.47], [-2.68, 6.88, 43.48], [-5.44, 7.06, 43.34], [-0.58, 6.57, 42.75], [-2.82, 3.4, 42.75], [-1.35, 4.52, 42.16], [-4.09, 4.66, 42.02], [-4.07, 7.28, 41.01], [-1.1, 7.25, 40.67], [0.04, 5.12, 39.66], [-2.7, 5.26, 39.52], [-3.47, 3.21, 38.93], [-1.23, 6.38, 38.93], [-5.36, 5.92, 38.33], [-2.49, 7.65, 38.2], [-1.35, 5.51, 37.19], [-3.99, 3.9, 36.85], [-3.98, 6.52, 35.83], [-1.11, 8.25, 35.7], [-1.88, 6.2, 35.09], [-4.1, 3.02, 35.13], [-2.6, 4.1, 34.54], [0.23, 5.87, 34.41], [-5.48, 6.97, 33.38], [-1.93, 6.84, 33.02], [-1.85, 4.27, 31.3], [-4.73, 3.98, 31.86], [-0.75, 7.91, 31.61], [-3.45, 5.34, 31.18], [-2.25, 6.67, 30.22], [-5.15, 6.39, 31.02], [-2.5, 4.21, 28.46], [1.1, 2.95, 48.34], [-11.07, 7.17, 47.34], [-8.28, 8.93, 47.18], [-9.03, 6.89, 46.52], [-6.75, 10.03, 46.64], [-10.84, 9.52, 46.12], [-8.03, 11.3, 45.95], [-6.78, 9.16, 44.87], [-9.47, 7.47, 44.47], [-9.4, 10.05, 43.48], [1.28, 3.89, 43.34], [-7.31, 9.74, 42.75], [-9.55, 6.57, 42.75], [-8.08, 7.69, 42.16], [-10.82, 7.83, 42.02], [2.66, 4.11, 41.01], [-7.83, 10.42, 40.67], [-6.69, 8.29, 39.66], [-9.43, 8.43, 39.52], [-10.2, 6.39, 38.93], [-7.96, 9.56, 38.93], [1.37, 2.75, 38.33], [-9.22, 10.82, 38.2], [-8.08, 8.69, 37.19], [-10.72, 7.07, 36.85], [-10.7, 9.69, 35.83], [-7.84, 11.42, 35.7], [-8.67, 9.49, 35.2], [-10.85, 6.18, 35.12], [-9.28, 7.28, 34.56], [-6.63, 8.94, 34.38], [1.58, 3.79, 33.36], [-8.76, 9.59, 32.98], [-9.71, 6.5, 31.79], [-11.44, 6.96, 29.89], [-7.78, 11.06, 31.58], [-10.54, 8.75, 30.06], [-9.63, 10.58, 30.19], [0.99, 4.64, 29.42], [3.95, 4.59, 27.54], [-6.75, 10.88, 48.34], [-5.46, 8.75, 47.34], [-7.15, 4.18, 47.18], [-3.42, 8.47, 46.52], [-5.63, 5.27, 46.64], [-5.23, 11.11, 46.12], [-6.91, 6.54, 45.95], [-5.66, 4.4, 44.87], [-3.86, 9.06, 44.47], [-8.28, 5.3, 43.48], [-6.56, 11.82, 43.34], [-6.19, 4.98, 42.75], [-3.95, 8.15, 42.75], [-2.47, 9.28, 42.16], [-5.21, 9.42, 42.02], [-9.68, 5.7, 41.01], [-6.7, 5.67, 40.67], [-5.57, 3.53, 39.66], [-3.83, 10.02, 39.52], [-4.59, 7.97, 38.93], [-6.83, 4.8, 38.93], [-6.48, 10.68, 38.33], [-8.1, 6.06, 38.2], [-6.96, 3.93, 37.19], [-5.11, 8.66, 36.85], [-9.58, 4.93, 35.83], [-6.71, 6.67, 35.7], [-7.47, 4.56, 35.11], [-5.26, 7.77, 35.11], [-3.79, 8.88, 34.48], [-5.37, 4.3, 34.44], [-6.59, 11.52, 33.47], [-7.42, 5.22, 32.92], [-2.72, 9.16, 31.38], [-7.0, 8.85, 31.18], [-7.94, 7.45, 32.65], [-4.37, 9.83, 30.42], [-7.49, 6.38, 30.48], [-10.5, 4.51, 29.83], [-5.91, 4.01, 29.51], [-0.02, 7.71, 48.34], [1.26, 5.58, 47.34], [-0.43, 1.01, 47.18], [3.3, 5.3, 46.52], [1.1, 2.1, 46.64], [1.5, 7.94, 46.12], [-0.18, 3.37, 45.95], [-12.39, 7.58, 44.87], [2.87, 5.88, 44.47], [-1.55, 2.13, 43.48], [0.16, 8.65, 43.34], [0.54, 1.81, 42.75], [2.78, 4.98, 42.75], [-9.2, 12.45, 42.16], [1.52, 6.25, 42.02], [-2.95, 2.53, 41.01], [0.02, 2.5, 40.67], [-12.3, 6.7, 39.66], [2.9, 6.85, 39.52], [2.13, 4.8, 38.93], [-0.11, 1.63, 38.93], [0.25, 7.51, 38.33], [-1.37, 2.89, 38.2], [-0.23, 0.76, 37.19], [1.62, 5.48, 36.85], [-2.85, 1.76, 35.83], [0.01, 3.49, 35.7], [-0.8, 1.54, 34.91], [1.5, 4.62, 35.12], [3.03, 5.69, 34.57], [-12.11, 7.45, 34.39], [0.45, 8.41, 33.44], [-0.71, 2.42, 32.93], [3.98, 6.24, 31.88], [1.01, 6.12, 31.76], [0.29, 3.76, 31.49], [-1.98, 0.83, 30.98], [-0.75, 2.08, 29.98], [-3.43, 1.82, 29.97], [2.6, 6.94, 27.89]], "largest_force_eV_per_A": 0.05}, "notes_on_the_results": {"warnings": ["The joined cell has rearranged, moving an atom of Ge in Mg₂Ge by 4.5 Å and an atom of F in CaPtF₆ by 3.3 Å, and another search could end elsewhere.", "The crystals have begun to react or mix, and the values include that. These atoms have lost at least half of their shortest bonds to their own crystal, and are bonded to the other: 4 Mg of Mg₂Ge (from Ge to F), 9 F of CaPtF₆ (from Pt to Mg) and 2 Pt of CaPtF₆ (from F to Mg)."]}, "run_times": ["structure search with the learned potential PET-MAD and D3 (280 atoms): 1,012 s on 16 vCPUs (AMD EPYC).", "r²SCAN+rVV10 potentials and edges of a bulk crystal in our DFT code, 2 runs (3 to 8 atoms): 4 to 10 s each on 16 vCPUs (AMD EPYC, Intel Xeon).", "HSE06 band edges of a bulk crystal in our DFT code, 2 runs (3 to 8 atoms): 7 to 9 s each on 16 vCPUs (AMD EPYC).", "r²SCAN+rVV10 relaxation of a slab in our DFT code, 5 runs (120 to 280 atoms): 167 to 3,875 s each on 16 vCPUs (AMD EPYC, Intel Xeon).", "r²SCAN+rVV10 single point of a slab in our DFT code (280 atoms): 485 s on 60 vCPUs (Intel Xeon).", "r²SCAN+rVV10 single point of a slab in our DFT code, 2 runs (120 to 160 atoms): 176 to 186 s each on 16 vCPUs (Intel Xeon)."]}